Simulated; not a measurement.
{"formula": "Fr4HfTe4", "space_group": "I-42m", "property": "effective masses", "method": {"name": "r²SCAN+rVV10 without spin–orbit coupling or phonons, as the bare bands' conductivity masses, averaged over each edge's carriers at 300 K", "program": "The DFT code and BoltzTraP2 26.3.1", "known_error": "In our tests against HSE06 with spin–orbit coupling, r²SCAN's mean masses were 8% off for the electrons of 12 semiconductors and 13% off for the holes of nine, which were mostly too light."}, "notes": ["A carrier's mass is the harmonic mean over directions.", "The distance to the next band is the least at one k-point, among the states within 0.1 eV of the edge.", "Spin–orbit coupling on its heavy atoms can change the masses markedly.", "Spin–orbit coupling splits a degenerate valence top, and can make the holes' density-of-states mass lighter.", "Coordinates of k are in the reciprocal axes of the conventional cell.", "The remaining notes are on the crystal's structure and ground state.", "Nearly all the compounds of Fr from which the hull is built are copies of like elements' compounds, so a missing competing phase is likelier than usual.", "The gap in r²SCAN+rVV10 is typically 20 to 30% too narrow, by our tests.", "With spin–orbit coupling a gap in r²SCAN+rVV10 is usually too narrow, so it needn't be nearer the real one than the gap without."], "values": {"electron_mass_mₑ": 1.0, "electron_masses_by_direction_mₑ": {"in the ab plane": 1.0, "along c": 1.1}, "electron_density_of_states_mass_mₑ": 0.97, "effective_density_of_conduction_states_at_300_K_per_cm3": 2.4e+19, "conduction_bottom_at": "zone-boundary point k = (0, 0, 1)", "distance_to_the_next_conduction_band_eV": 0.19, "hole_mass_mₑ": 2.5, "hole_masses_by_direction_mₑ": {"in the ab plane": 3.1, "along c": 1.8}, "hole_density_of_states_mass_mₑ": 3.9, "effective_density_of_valence_states_at_300_K_per_cm3": 1.9e+20, "valence_top_at": "zone-boundary point k = (0, 0, 1)", "distance_to_the_next_valence_band_eV": 0.0}, "structure": {"cell": {"a": 7.772, "c": 15.485}, "sites": [["Fr", "8i", 0.1956, 0.1956, 0.3566], ["Hf", "2a", 0, 0, 0], ["Te", "8i", 0.2006, 0.2006, 0.1033]], "relaxed_in": "r²SCAN+rVV10", "starting_structure": "a guess, made by putting other elements into another crystal's structure, with its cell estimated from like compounds, by learned potentials and a fit to DFT's volumes"}, "ground_state": {"method": "r²SCAN+rVV10", "program": "dft", "energy_above_hull_meV_per_atom": 0, "magnetic_order": "none"}, "notes_on_the_results": {"notes": ["Two bands meet at the valence top, to within 5 meV."]}, "run_times": {"this_property": ["r²SCAN+rVV10 single point with band energies (9 atoms, 3×3×3 k-mesh, bands at 20 k-points): 94 s on 4 vCPUs (Intel Xeon).", "r²SCAN+rVV10 single point with band energies, 4 runs (9 atoms, 3×3×3 k-mesh): from 61 s (bands at 61 k-points) to 3.3 min (bands at 320 k-points) on 16 vCPUs (Intel Xeon), summing to 9.3 min.", "BoltzTraP2, band interpolation and Boltzmann transport (9 atoms, 7 bands, 170 irreducible k-points): 4 s on 4 vCPUs (AMD EPYC).", "Together these used 2.6 vCPU-hours."]}}